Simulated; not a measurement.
{"material": "Pna2₁ CdP₂(100) on Pm-3m RbAu(110)", "family": "junctions of semiconductors and insulators", "design": {"substrate": "RbAu", "film": "CdP2", "fit": 1}, "method": "One abrupt interface between two stoichiometric slabs in vacuum, at 0 K, with the film strained to the substrate. Each crystal was relaxed beforehand in r²SCAN+rVV10 in VASP. The learned potential PET-MAD ranked its faces and endings, and with D3 chose the arrangement, and but for a ferromagnet set the film's thinning and inner displacements and each slab's far face, which DFT holds as they are. r²SCAN+rVV10 in our DFT code (PAW, 480 eV, dipole correction) relaxed up to 6 Å on each side of the interface, and the same atoms of each slab alone, for up to three pairs of endings. The values are those of the pair with the highest work of separation less what its two cuts cost in the potential. Band edges are those of the unstrained bulk crystals in HSE06, plus any spin–orbit shift from r²SCAN in VASP, lined up by the atoms' potentials in each slab's middle, and followed to the interface along any field there.", "check_against_measurements": {"summary": "The valence offsets were compared with published measurements on 103 pairs, whatever face was measured, and the conduction offsets on 40, many of them derived from measured gaps. They were 0.91 and 0.93 eV off (root mean square). Half of the valence offsets were within 0.38 eV, but 19 missed by over 1 eV, and the worst by 3.9 eV. Sorted afterwards, those with a face that is said to be made neutral by a partly filled plane, or with a warning of a field, did no better than predicting no change, and those with a gap of over 6 eV were about 1.2 eV off. The work and the dipole are unchecked. About a fifth of the library was added after this comparison: most of its magnets, ordered alloys and semimetals, every crystal of over 24 atoms, and those with Pr, Nd or a noble gas.", "properties": {"valence offset": {"bar": "missed, with a mean error in a change of 0.92 eV, against a bar of 0.35 and 1.76 for predicting no change", "least_change_taken_as_resolved": "0.95 eV"}, "conduction offset": {"bar": "missed, with a mean error in a change of 0.70 eV, against a bar of 0.35 and 1.42 for predicting no change", "least_change_taken_as_resolved": "0.95 eV"}}}, "warnings": ["Nothing tests whether the two crystals would react, or whether this interface could be grown. Other faces, endings or oxygen contents can give very different values."], "caution": "Some of these results are doubtful; see the notes after them.", "substrate": {"formula": "RbAu", "space_group": "Pm-3m", "lattice_lengths_A": [4.047, 4.047, 4.047], "face": "(110)", "cells_in_the_ending": 1, "outer_planes_before_relaxing": "RbAu, RbAu at 2.9 Å", "hse06_gap_eV": 0.18, "spin_orbit_coupling_included": true, "bare_ionisation_energy_eV": 2.87, "bare_electron_affinity_eV": 2.69}, "film": {"formula": "CdP2", "space_group": "Pna2_1", "lattice_lengths_A": [9.919, 5.402, 5.17], "face": "(100)", "cells_in_the_ending": 1, "outer_planes_before_relaxing": "Cd, P at 0.3 Å, P₂ at 1.5 Å, P at 2.7 Å", "hse06_gap_eV": 2.12, "spin_orbit_coupling_included": true, "bare_ionisation_energy_eV": 5.02, "bare_electron_affinity_eV": 2.91}, "fit": "5 cells of CdP₂(100) on 6 of RbAu(110), with [012] along [1-10], in 138.9 Å² and 216 atoms; the film is strained by +2.2% and −2.6% in the plane and +0.3% along its normal", "values": {"valence_offset_eV": -0.84, "conduction_offset_eV": 1.1, "work_of_separation_J_per_m2": 0.72, "shortest_distance_across_A": 2.37, "interface_dipole_eV": 1.32, "alignment": "straddling (type I), with the lower conduction edge in RbAu and the higher valence edge in RbAu"}, "standard_errors": {}, "definitions": {"valence_offset_eV": "The film's valence edge less the substrate's.", "conduction_offset_eV": "The film's conduction edge less the substrate's.", "work_of_separation_J_per_m2": "The energy to part the interface into two relaxed slabs, with the film still strained.", "shortest_distance_across_A": "The shortest distance between an atom of the substrate and one of the film.", "interface_dipole_eV": "How far joining raises the film's levels against the substrate's, from where a common vacuum level puts them."}, "search": ["the learned potential PET-MAD, with D3's dispersion, relaxed 32 placings, and has a work of separation of 0.81 J/m² for this one", "RbAu ends, before relaxing and in one cell of its face, in RbAu, RbAu at 2.9 Å", "CdP₂ ends, before relaxing and in one cell of its face, in Cd, P at 0.3 Å, P₂ at 1.5 Å, P at 2.7 Å"], "other_endings": [], "bonding": "shortest distance across 2.37 Å (P–Au, the film's atom first); contacts within 1.17 times their covalent radii and 0.7 Å of both atoms' shortest: P–Au 0.7 per nm² at 2.37 Å, Cd–Au 4.3 per nm² at 2.72–3.00 Å, P–Rb 7.2 per nm² at 3.20–3.79 Å, Cd–Rb 2.9 per nm² at 3.41–3.51 Å", "structure": {"cell_A": [[0.0, 11.445, 0.0], [-12.14, 0.0, 0.0], [0.0, 0.0, 53.76]], "symbols": "Rb Au Rb Au Rb Au Rb Au Rb Au Rb Au Rb Au Rb Au Rb Au Rb Au Rb Au Rb Au Rb Au Rb Au Rb Au Rb Au Rb Au Rb Au Rb Au Rb Au Rb Au Rb Au Rb Au Rb Au Rb Au Rb Au Rb Au Rb Au Rb Au Rb Au Rb Au Rb Au Rb Au Rb Au Rb Au Rb Au Rb Au Rb Au Rb Au Rb Au Rb Au Rb Au Rb Au Rb Au Rb Au Rb Au Rb Au Rb Au Cd P P P P Cd Cd P P P P Cd Cd P P P P Cd Cd P P P P Cd Cd P P P P Cd Cd P P P P Cd Cd P P P P Cd Cd P P P P Cd Cd P P P P Cd Cd P P P P Cd Cd P P P P Cd Cd P P P P Cd Cd P P P P Cd Cd P P P P Cd Cd P P P P Cd Cd P P P P Cd Cd P P P P Cd Cd P P P P Cd Cd P P P P Cd Cd P P P P Cd", "substrate_atoms": 96, "positions_from_the_learned_potential_A": [[-8.1, 2.87, 6.83], [-6.08, 0.01, 7.01], [-8.1, 0.0, 9.76], [-6.07, 2.87, 9.68], [-8.09, 2.86, 12.57], [-6.07, 0.0, 12.57], [-8.09, 0.0, 15.43], [-6.07, 2.86, 15.43], [-8.09, 2.86, 18.29], [-6.07, 0.0, 18.29], [-8.09, 0.0, 21.15], [-6.07, 2.86, 21.15], [-8.03, 2.93, 23.81], [-6.02, 0.16, 24.14], [-8.22, 0.25, 26.9], [-9.45, 3.41, 26.77], [-8.1, 8.59, 6.83], [-6.08, 5.73, 7.01], [-8.1, 5.73, 9.76], [-6.07, 8.59, 9.68], [-8.09, 8.58, 12.57], [-6.07, 5.72, 12.57], [-8.09, 5.72, 15.43], [-6.07, 8.58, 15.43], [-8.09, 8.58, 18.29], [-6.07, 5.72, 18.29], [-8.09, 5.72, 21.15], [-6.07, 8.58, 21.15], [-7.98, 8.7, 23.9], [-5.54, 5.6, 24.27], [-7.95, 6.42, 26.46], [-5.82, 9.22, 27.2], [-4.05, 2.87, 6.83], [-2.03, 0.01, 7.01], [-4.05, 0.0, 9.76], [-2.03, 2.87, 9.68], [-4.05, 2.86, 12.57], [-2.02, 0.0, 12.57], [-4.05, 0.0, 15.43], [-2.02, 2.86, 15.43], [-4.05, 2.86, 18.29], [-2.02, 0.0, 18.29], [-4.05, 0.0, 21.15], [-2.02, 2.86, 21.15], [-3.82, 2.72, 23.87], [-2.24, 11.29, 24.12], [-5.71, 3.02, 26.98], [-1.6, 4.4, 26.18], [-4.05, 8.59, 6.83], [-2.03, 5.73, 7.01], [-4.05, 5.73, 9.76], [-2.03, 8.59, 9.68], [-4.05, 8.58, 12.57], [-2.02, 5.72, 12.57], [-4.05, 5.72, 15.43], [-2.02, 8.58, 15.43], [-4.05, 8.58, 18.29], [-2.02, 5.72, 18.29], [-4.05, 5.72, 21.15], [-2.02, 8.58, 21.15], [-4.2, 8.71, 23.99], [-2.41, 5.84, 24.11], [-3.52, 6.92, 27.35], [-4.27, 0.01, 26.31], [-0.0, 2.87, 6.83], [-10.12, 0.01, 7.01], [-0.0, 0.0, 9.76], [-10.12, 2.87, 9.68], [0.0, 2.86, 12.57], [-10.12, 0.0, 12.57], [0.0, 0.0, 15.43], [-10.12, 2.86, 15.43], [0.0, 2.86, 18.29], [-10.12, 0.0, 18.29], [0.0, 0.0, 21.15], [-10.12, 2.86, 21.15], [-12.0, 2.71, 24.04], [-10.2, 11.21, 24.15], [-1.04, 11.32, 27.16], [-0.12, 2.9, 27.7], [-0.0, 8.59, 6.83], [-10.12, 5.73, 7.01], [-0.0, 5.73, 9.76], [-10.12, 8.59, 9.68], [0.0, 8.58, 12.57], [-10.12, 5.72, 12.57], [0.0, 5.72, 15.43], [-10.12, 8.58, 15.43], [0.0, 8.58, 18.29], [-10.12, 5.72, 18.29], [0.0, 5.72, 21.15], [-10.12, 8.58, 21.15], [-0.13, 8.48, 23.84], [-10.14, 5.66, 24.07], [-11.4, 6.42, 27.34], [-10.45, 9.57, 26.41], [-10.08, 6.07, 46.68], [-0.37, 5.36, 46.93], [-1.04, 6.95, 45.61], [-9.82, 8.28, 45.49], [-11.67, 8.03, 44.38], [-0.37, 10.41, 44.05], [-11.31, 6.98, 42.12], [-10.46, 4.59, 41.79], [-1.34, 7.07, 40.67], [-9.6, 8.17, 40.57], [-1.4, 8.88, 39.42], [-11.07, 9.67, 39.05], [-9.86, 6.24, 37.19], [-0.19, 5.45, 36.83], [-1.1, 7.02, 35.67], [-9.84, 8.22, 35.57], [-11.68, 8.02, 34.46], [-0.39, 10.42, 34.13], [-11.36, 7.04, 32.17], [-10.44, 4.67, 31.95], [-1.28, 7.01, 30.59], [-9.58, 8.22, 30.73], [-1.44, 8.77, 29.28], [-10.97, 9.52, 29.09], [-2.8, 8.36, 46.68], [-5.23, 7.65, 46.93], [-5.89, 9.24, 45.61], [-2.54, 10.57, 45.49], [-4.39, 10.31, 44.38], [-5.22, 1.26, 44.05], [-4.03, 9.27, 42.12], [-3.18, 6.88, 41.79], [-6.2, 9.36, 40.67], [-2.31, 10.46, 40.57], [-6.26, 11.17, 39.42], [-3.79, 0.51, 39.05], [-2.57, 8.53, 37.19], [-5.05, 7.73, 36.83], [-5.96, 9.31, 35.67], [-2.56, 10.51, 35.57], [-4.4, 10.31, 34.46], [-5.24, 1.26, 34.13], [-3.9, 9.26, 32.18], [-3.09, 6.84, 31.8], [-6.21, 9.53, 31.01], [-2.28, 10.38, 30.46], [-6.46, 11.08, 29.51], [-4.0, 0.33, 29.04], [-7.66, 10.65, 46.68], [-10.09, 9.94, 46.93], [-10.75, 0.08, 45.61], [-7.39, 1.42, 45.49], [-9.25, 1.16, 44.38], [-10.08, 3.54, 44.05], [-8.89, 0.12, 42.12], [-8.04, 9.17, 41.79], [-11.06, 0.21, 40.67], [-7.17, 1.3, 40.57], [-11.11, 2.01, 39.42], [-8.64, 2.8, 39.05], [-7.43, 10.82, 37.19], [-9.9, 10.02, 36.83], [-10.81, 0.16, 35.67], [-7.41, 1.35, 35.57], [-9.25, 1.15, 34.46], [-10.1, 3.55, 34.13], [-8.98, 0.26, 32.12], [-8.12, 9.31, 32.0], [-11.09, 0.15, 30.61], [-7.16, 1.35, 30.61], [-11.08, 2.06, 29.53], [-8.64, 2.97, 29.31], [-0.37, 1.49, 46.68], [-2.8, 0.79, 46.93], [-3.46, 2.37, 45.61], [-0.11, 3.71, 45.49], [-1.96, 3.45, 44.38], [-2.8, 5.83, 44.05], [-1.6, 2.41, 42.12], [-0.75, 0.01, 41.79], [-3.77, 2.5, 40.67], [-12.02, 3.59, 40.57], [-3.83, 4.3, 39.42], [-1.36, 5.09, 39.05], [-0.14, 1.66, 37.19], [-2.62, 0.87, 36.83], [-3.53, 2.45, 35.67], [-0.13, 3.64, 35.57], [-1.97, 3.44, 34.46], [-2.82, 5.84, 34.13], [-1.65, 2.31, 32.2], [-0.77, 11.36, 31.76], [-3.78, 2.43, 30.65], [-11.97, 3.56, 30.81], [-4.04, 4.25, 29.41], [-1.53, 4.73, 29.27], [-5.23, 3.78, 46.68], [-7.66, 3.07, 46.93], [-8.32, 4.66, 45.61], [-4.96, 5.99, 45.49], [-6.82, 5.74, 44.38], [-7.65, 8.12, 44.05], [-6.46, 4.7, 42.12], [-5.61, 2.3, 41.79], [-8.63, 4.78, 40.67], [-4.74, 5.88, 40.57], [-8.69, 6.59, 39.42], [-6.22, 7.38, 39.05], [-5.0, 3.95, 37.19], [-7.47, 3.16, 36.83], [-8.38, 4.73, 35.67], [-4.99, 5.93, 35.57], [-6.82, 5.73, 34.46], [-7.67, 8.13, 34.13], [-6.36, 4.69, 32.22], [-5.59, 2.29, 31.84], [-8.57, 4.93, 30.88], [-4.71, 5.92, 30.6], [-8.77, 6.63, 29.54], [-6.34, 7.58, 29.38]], "relaxed_positions_A": [[-8.1, 2.87, 6.83], [-6.08, 0.01, 7.01], [-8.1, 0.0, 9.76], [-6.07, 2.87, 9.68], [-8.09, 2.86, 12.57], [-6.07, 0.0, 12.57], [-8.09, 0.0, 15.43], [-6.07, 2.86, 15.43], [-8.09, 2.86, 18.29], [-6.07, 0.0, 18.29], [-8.09, 0.0, 21.15], [-6.07, 2.86, 21.15], [-8.03, 2.83, 23.77], [-6.05, 0.09, 24.27], [-8.28, 0.28, 26.9], [-9.48, 3.6, 26.64], [-8.1, 8.59, 6.83], [-6.08, 5.73, 7.01], [-8.1, 5.73, 9.76], [-6.07, 8.59, 9.68], [-8.09, 8.58, 12.57], [-6.07, 5.72, 12.57], [-8.09, 5.72, 15.43], [-6.07, 8.58, 15.43], [-8.09, 8.58, 18.29], [-6.07, 5.72, 18.29], [-8.09, 5.72, 21.15], [-6.07, 8.58, 21.15], [-8.06, 8.67, 23.89], [-5.45, 5.52, 24.3], [-7.76, 6.44, 26.49], [-5.8, 9.26, 27.18], [-4.05, 2.87, 6.83], [-2.03, 0.01, 7.01], [-4.05, 0.0, 9.76], [-2.03, 2.87, 9.68], [-4.05, 2.86, 12.57], [-2.02, 0.0, 12.57], [-4.05, 0.0, 15.43], [-2.02, 2.86, 15.43], [-4.05, 2.86, 18.29], [-2.02, 0.0, 18.29], [-4.05, 0.0, 21.15], [-2.02, 2.86, 21.15], [-3.81, 2.65, 23.91], [-2.19, 11.25, 24.15], [-5.66, 2.95, 27.03], [-1.54, 4.5, 26.24], [-4.05, 8.59, 6.83], [-2.03, 5.73, 7.01], [-4.05, 5.73, 9.76], [-2.03, 8.59, 9.68], [-4.05, 8.58, 12.57], [-2.02, 5.72, 12.57], [-4.05, 5.72, 15.43], [-2.02, 8.58, 15.43], [-4.05, 8.58, 18.29], [-2.02, 5.72, 18.29], [-4.05, 5.72, 21.15], [-2.02, 8.58, 21.15], [-4.24, 8.7, 23.97], [-2.56, 5.79, 24.19], [-3.48, 6.98, 27.34], [-4.19, -0.04, 26.32], [-0.0, 2.87, 6.83], [-10.12, 0.01, 7.01], [-0.0, 0.0, 9.76], [-10.12, 2.87, 9.68], [0.0, 2.86, 12.57], [-10.12, 0.0, 12.57], [0.0, 0.0, 15.43], [-10.12, 2.86, 15.43], [0.0, 2.86, 18.29], [-10.12, 0.0, 18.29], [0.0, 0.0, 21.15], [-10.12, 2.86, 21.15], [-12.06, 2.65, 24.01], [-10.28, 11.16, 24.19], [-0.96, 11.44, 27.2], [0.03, 2.98, 27.66], [-0.0, 8.59, 6.83], [-10.12, 5.73, 7.01], [-0.0, 5.73, 9.76], [-10.12, 8.59, 9.68], [0.0, 8.58, 12.57], [-10.12, 5.72, 12.57], [0.0, 5.72, 15.43], [-10.12, 8.58, 15.43], [0.0, 8.58, 18.29], [-10.12, 5.72, 18.29], [0.0, 5.72, 21.15], [-10.12, 8.58, 21.15], [-0.15, 8.34, 23.91], [-10.11, 5.43, 24.39], [-11.31, 6.44, 27.45], [-10.48, 9.55, 26.46], [-10.08, 6.08, 46.72], [-0.37, 5.38, 46.98], [-1.03, 6.96, 45.66], [-9.81, 8.3, 45.54], [-11.67, 8.04, 44.43], [-0.36, 10.43, 44.1], [-11.31, 7.0, 42.17], [-10.46, 4.6, 41.84], [-1.34, 7.09, 40.72], [-9.59, 8.18, 40.62], [-1.39, 8.89, 39.47], [-11.06, 9.68, 39.1], [-9.85, 6.25, 37.24], [-0.18, 5.46, 36.88], [-1.09, 7.04, 35.72], [-9.83, 8.24, 35.62], [-11.67, 8.04, 34.51], [-0.38, 10.43, 34.17], [-11.36, 7.06, 32.19], [-10.43, 4.68, 31.97], [-1.3, 7.03, 30.62], [-9.56, 8.25, 30.77], [-1.45, 8.81, 29.32], [-10.99, 9.57, 29.14], [-2.79, 8.37, 46.72], [-5.22, 7.67, 46.98], [-5.88, 9.25, 45.66], [-2.53, 10.59, 45.54], [-4.38, 10.33, 44.43], [-5.22, 1.27, 44.1], [-4.02, 9.29, 42.17], [-3.17, 6.89, 41.84], [-6.19, 9.38, 40.72], [-2.31, 10.47, 40.62], [-6.25, 11.18, 39.47], [-3.78, 0.53, 39.1], [-2.56, 8.54, 37.24], [-5.04, 7.75, 36.88], [-5.95, 9.33, 35.72], [-2.55, 10.52, 35.62], [-4.39, 10.32, 34.51], [-5.24, 1.28, 34.17], [-3.9, 9.3, 32.21], [-3.1, 6.87, 31.84], [-6.21, 9.56, 31.01], [-2.29, 10.42, 30.5], [-6.47, 11.14, 29.53], [-4.01, 0.36, 29.04], [-7.65, 10.66, 46.72], [-10.08, 9.96, 46.98], [-10.74, 0.1, 45.66], [-7.39, 1.43, 45.54], [-9.24, 1.17, 44.43], [-10.07, 3.56, 44.1], [-8.88, 0.13, 42.17], [-8.03, 9.18, 41.84], [-11.05, 0.22, 40.72], [-7.16, 1.32, 40.62], [-11.11, 2.03, 39.47], [-8.64, 2.82, 39.1], [-7.42, 10.83, 37.24], [-9.89, 10.04, 36.88], [-10.8, 0.17, 35.72], [-7.41, 1.37, 35.62], [-9.24, 1.17, 34.51], [-10.09, 3.56, 34.17], [-8.94, 0.29, 32.15], [-8.1, 9.32, 32.03], [-11.08, 0.2, 30.68], [-7.18, 1.43, 30.62], [-11.06, 2.09, 29.58], [-8.65, 3.03, 29.18], [-0.36, 1.5, 46.72], [-2.79, 0.8, 46.98], [-3.46, 2.38, 45.66], [-0.1, 3.72, 45.54], [-1.95, 3.46, 44.43], [-2.79, 5.85, 44.1], [-1.59, 2.42, 42.17], [-0.75, 0.03, 41.84], [-3.76, 2.51, 40.72], [-12.02, 3.6, 40.62], [-3.82, 4.31, 39.47], [-1.35, 5.11, 39.1], [-0.14, 1.67, 37.24], [-2.61, 0.88, 36.88], [-3.52, 2.46, 35.72], [-0.12, 3.66, 35.62], [-1.96, 3.46, 34.51], [-2.81, 5.85, 34.17], [-1.65, 2.36, 32.21], [-0.78, 11.4, 31.81], [-3.78, 2.48, 30.66], [-11.97, 3.61, 30.82], [-4.05, 4.31, 29.44], [-1.54, 4.75, 29.23], [-5.22, 3.79, 46.72], [-7.65, 3.09, 46.98], [-8.31, 4.67, 45.66], [-4.96, 6.01, 45.54], [-6.81, 5.75, 44.43], [-7.64, 8.14, 44.1], [-6.45, 4.71, 42.17], [-5.6, 2.31, 41.84], [-8.62, 4.8, 40.72], [-4.73, 5.89, 40.62], [-8.68, 6.6, 39.47], [-6.21, 7.4, 39.1], [-4.99, 3.96, 37.24], [-7.47, 3.17, 36.88], [-8.38, 4.75, 35.72], [-4.98, 5.95, 35.62], [-6.82, 5.75, 34.51], [-7.67, 8.14, 34.17], [-6.37, 4.72, 32.24], [-5.59, 2.31, 31.87], [-8.57, 4.92, 30.88], [-4.73, 5.97, 30.65], [-8.74, 6.67, 29.57], [-6.31, 7.63, 29.37]], "largest_force_eV_per_A": 0.048}, "notes_on_the_results": {"known_limit": "The crystals have begun to react or mix, which the values include, where atoms have lost at least half of their shortest bonds to their own crystal and are bonded to the other: 1 Au of RbAu (from Rb to P).", "warnings": ["The slab of RbAu carries a field, by which its levels are put 0.15 eV lower at the interface than in its middle. The values are less sure for that.", "The joined cell has next to no gap in r²SCAN, so the offsets depend on how the states there are filled.", "The interface has rearranged, moving an atom of Au in RbAu by 3.6 Å. The work includes that, and another search could end elsewhere."]}, "run_times": ["structure search with the learned potential PET-MAD and D3 (216 atoms): 400 s on 16 vCPUs (AMD EPYC).", "r²SCAN+rVV10 potentials and edges of a bulk crystal in our DFT code, 2 runs (2 to 12 atoms): 3 to 7 s each on 16 vCPUs (AMD EPYC).", "HSE06 band edges of a bulk crystal in our DFT code, 2 runs (2 to 12 atoms): 4 to 13 s each on 16 vCPUs (AMD EPYC).", "r²SCAN+rVV10 relaxation of a slab in our DFT code, 3 runs (96 to 216 atoms): 53 to 1,054 s each on 16 vCPUs (AMD EPYC, Intel Xeon).", "r²SCAN+rVV10 single point of a slab in our DFT code, 3 runs (96 to 216 atoms): 36 to 252 s each on 16 vCPUs (AMD EPYC)."]}